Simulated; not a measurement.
{"formula": "MgPdAl3", "space_group": "Pnma", "property": "orbital make-up of the electronic states", "method": {"name": "r²SCAN, with Löwdin's projections of the states", "program": "our DFT code", "known_error": "In our tests on 61 crystals, our DFT code and VASP agreed within 0.05 eV on a centre and 1 point on a share nine times in ten, but another choice of orbitals often changes a share by 10 to 60% of itself, and typically moves a centre by 0.1 eV, or by 0.3 for an early metal's d and 0.7 for a metal's p."}, "notes": ["Our DFT code projects the states on free atoms' orbitals, made orthogonal by Löwdin's method, and our own script averages over energy, so counts and shares are approximate.", "A shell's centre is the mean energy of the middle 80% of its filled states, over all its element's atoms, and its marks are the means around their 10% and 90% points. Its count includes its share of the bonds, so a formally empty shell has one too.", "Energies are from the Fermi level, and states are counted down to −12 eV, or −17 for Al 3p. A shell may have gaps between its marks, so its centre is a mean and needn't be a level. Weight in a distant band can pull a mark far out, and the centre too.", "Densities of states are of both spins, and are converged to about 5%, except beside narrow peaks and in dips. Those at the Fermi level are averaged over about 0.1 eV, so beside a steep edge they take in its tail.", "The rest of the states lies in shells that aren't named, such as most elements' outer s, or in no orbital, as between the atoms. Most metals' empty p shells aren't projected on, so their neighbours' counts and shares take in part of that weight."], "caution": "The crystal's structure or ground state is in some doubt; see the notes after the results.", "values": {"filled_shells": {"Pd 4d": {"electrons_per_atom": 9.4, "centre_eV": -4.6, "lower_mark_eV": -5.8, "upper_mark_eV": -2.8}, "Al 3p": {"electrons_per_atom": 2.4, "centre_eV": -3.61, "lower_mark_eV": -7.6, "upper_mark_eV": -0.7}}, "states_at_the_fermi_level_per_eV_per_atom": 0.27, "mean_states_per_eV_per_atom_in_ranges_from_the_fermi_level": {"−1.5 to 0 eV": 0.35, "−0.3 to 0 eV": 0.26, "0 to 0.3 eV": 0.31, "0 to 1.5 eV": 0.3}, "shares_at_the_fermi_level_percent": {"Al 3p": 60, "Pd 4d": 9, "the rest": 30}, "states_at_the_fermi_level_per_eV_per_atom_of_its_element": {"Pd 4d": 0.13, "Al 3p": 0.27}}, "structure": {"cell": {"a": 8.269, "b": 3.941, "c": 10.796}, "sites": [["Mg", "4c", 0.1567, 0.25, -0.0149], ["Pd", "4c", 0.1563, 0.25, 0.3714], ["Al", "4c", 0.0402, 0.25, 0.5884], ["Al", "4c", 0.3187, 0.25, 0.7151], ["Al", "4c", 0.4355, 0.25, 0.286]], "relaxed_in": "r²SCAN", "starting_structure": "a guess, made by putting other elements into a known structure and scaling its cell"}, "ground_state": {"method": "r²SCAN", "program": "our DFT code", "energy_above_hull_meV_per_atom": 61, "magnetic_order": "none"}, "notes_on_the_results": {"notes": ["Within 1.5 eV of the Fermi level the density of states, per eV and atom and averaged over about 0.1 eV, is highest (0.41) at −0.90 eV. Within 1.5 eV of the Fermi level it is lowest (0.24) at +1.00 eV.", "The remaining notes are on the crystal's structure and ground state.", "The crystal's relaxation moved far from the starting structure."]}, "run_times": {"this_property": ["Our DFT code, r²SCAN single point with density of states (20 atoms, 180 k-points, 816-point k-mesh for the density of states): 46 s on 16 vCPUs (AMD EPYC)."]}}